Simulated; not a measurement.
{"reaction": "SiHCl3 + O → SiCl3 + OH", "what": "Abstraction in the gas: O takes H from Si.", "about": "One reaction of two uncharged molecules in the gas. The first is a precursor for atomic layer or chemical vapour deposition, a fragment of one or the product of its earlier exchanges, and the other a co-reactant, etchant, by-product or radical that it may meet. Such reactions run where doses overlap, and are only analogues of those on a surface. The reaction was listed by rule, so the same pair may react faster in another way, and its molecules may never have been made. Each is taken as a monomer, though some, such as BH3 and many of Al's, dimerise. Formulas show which atoms are joined, and no multiple bonds.", "method": {"program": "PySCF 2.15.1, in Gaussian basis sets with density fitting. Elements beyond Kr have scalar-relativistic core potentials, and lighter ones no relativity.", "search": "The learned potential OrbMol-v2 searched each molecule's shapes, conformers and spins. It sought the path from random guesses with the bonds half made, and by drawing the free molecules together, and followed each saddle down on both sides. Isomers of one complex are taken to interconvert freely.", "structures": "The lowest few forms of each molecule and the lowest path's saddles were relaxed in ωB97X-D3(BJ), in def2-TZVP with def2-SVP on C and H. So were that path's intermediates, and the reactants' complex and the deepest one where the potential binds them by over 34 kJ/mol, in one whole spin. That functional also gave the harmonic vibrations (by finite differences), the dipoles, the Mayer bond orders and the Hirshfeld charges, whose free atoms are spherical, spin-restricted Hartree–Fock ones.", "energies": "Single points on those structures in def2-TZVPD, with no counterpoise correction. ωB97M-V is the main method, and each molecule has the spin that is lowest in it. Open shells are unrestricted, and so is a singlet saddle, pair's complex or molecule with a partly filled d shell, where ωB97X-D3(BJ) finds that lower. Those states were tested for stability only in that functional, from which the others start. The d⁰ molecules of Cr, Ru and Os were tested too, unless a doubt says otherwise, but are taken as open shells only where all four functionals prefer that by 8 kJ/mol or more, since exact exchange favours it. Other singlet molecules are restricted and untested. r²SCAN has no exact exchange, and usually puts barriers too low. Spin–orbit coupling is left out, but for the levels of free O, OH and halogen atoms, which are from separate first-order PBE0 runs in our DFT code.", "CCSD(T)": "On restricted Hartree–Fock orbitals with a frozen core, in def2-TZVPP, plus MP2's change on going to def2-QZVPP. It isn't extrapolated to a complete basis. Transition metals' outer s and p shells, and the d shells of Ga to Br and In to I, are correlated in these valence bases with no counterpoise correction, which overbinds their saddles and complexes (by up to 26 kJ/mol, or 39%, in a few tests in MP2).", "thermal_terms": "Ideal gases at 1 bar, of rigid rotors with unscaled harmonic vibrations, each in one conformer. The entropy of modes under about 100 cm⁻¹ is damped by Grimme's formula. All the methods share these terms.", "rates": "Transition-state theory from the free reactants over each saddle, with Eckart's tunnelling. That is in series with their meeting, as hard spheres 5 Å across, and with the products' parting, by detailed balance with such a meeting (or for a single product, with its falling apart at kT/h). They're forward rates, in the limit of high pressure, with any complex in a steady state. An error of 10 kJ/mol changes one eightfold at 300 °C. The shared entropies' error can be tenfold too, and isn't in the spread."}, "known_errors": ["Against measurements on small molecules, ωB97M-V missed three of our five marks. Its reaction enthalpies are off by 7 kJ/mol on average (8%) in 27 cases with no transition metal, which passed, and by 20 (24%) in 14 with one, which missed. Its 16 rates of abstraction are off threefold on average, which passed. Its 12 other rates are off twentyfold, and their changes between like cases by 106%, which missed. The worst are its only two of transition metals: Ti(NMe2)4 with NH3 is ten million times too slow, for no known reason, and Fe(CO)4 with H2, which changes spin, 20,000 times too fast. Its 20 activation energies are off by 7 kJ/mol (42%), which missed. In that order CCSD(T), which lacks that Ti case, is off by 6%, 16%, elevenfold, eightfold and 21%. Four more cases have no calculated rate. Nearly all the rates are of silanes and germanes, and none is of Mo, W, Ru, Rh or Ir, nor of an exchange between centres, a silylation, an addition to an oxo or a transfer of O.", "In 47 random cases with a rate, most of them small, a separate search from other random starts gave one over ten times higher in 1 (2%), by 300,000 times, and over ten times lower in 2.", "DFT refines only the potential's lowest saddle for a stage, unless that fails. "], "molecules": {"SiHCl3": {"spin": "singlet", "reacting_bonds": ["Si–H 1.47 Å, order 0.94"], "charges_e": ["Si +0.35"], "dipole_D": 0.83, "symmetry_number": 3}, "O": {"spin": "triplet", "dipole_D": 0.0, "symmetry_number": 1}, "SiCl3": {"spin": "doublet", "dipole_D": 0.59, "symmetry_number": 3}, "OH": {"spin": "doublet", "reacting_bonds": ["O–H 0.98 Å, order 0.99"], "charges_e": ["O -0.17"], "dipole_D": 1.75, "symmetry_number": 1}}, "reaction_enthalpy_at_298_K_kJ_mol": {"ωB97M-V": -41.5, "PW6B95-D3(BJ)": -50.0, "PBE0-D3(BJ)": -57.8, "r²SCAN-D4": -70.0, "CCSD(T)": -36.2, "range": "33.8 kJ/mol, 66% of their mean size", "signs": "agree"}, "of_which_zero_point_kJ_mol": -2.2, "reaction_entropy_at_298_K_J_mol_K": 28.2, "ωB97M-V_reaction_free_energy_at_1_bar_kJ_mol": {"100 °C": -52.0, "200 °C": -54.9, "300 °C": -57.7, "400 °C": -60.4}, "paths": [{"whole_spin": "triplet", "tries": 192, "path": "The lowest found. A lower one may exist.", "stages": [{"saddle_between": "the reactants' complex and the products' complex, by descents in DFT", "imaginary_mode_cm-1": "770i", "enthalpy_over_the_free_reactants_at_298_K_kJ_mol": {"ωB97M-V": 5.6, "PW6B95-D3(BJ)": -5.7, "PBE0-D3(BJ)": -12.2, "r²SCAN-D4": -27.3, "CCSD(T)": 20.6, "range": "47.9 kJ/mol, 335% of their mean size", "signs": "differ"}, "of_which_zero_point_kJ_mol": -10.6, "entropy_at_298_K_J_mol_K": -109.7, "parting": ["Si–H 1.57 Å, order 0.70"], "forming": ["O–H 1.38 Å, order 0.31"], "charge_on_the_first_reactants_atoms_e": 0.09, "spin_on_them": 0.39, "structure_Å": "Cl 0.00 0.00 0.00; Si -0.78 -1.75 -0.65; H -1.18 -1.57 -2.16; Cl -2.44 -2.22 0.40; Cl 0.59 -3.22 -0.50; O -1.62 -1.33 -3.45"}]}], "rates": {"°C": [100, 200, 300, 400], "log10_rate_constant_cm3_per_molecule_and_s": {"ωB97M-V": [-12.9, -12.6, -12.5, -12.3], "PW6B95-D3(BJ)": [-11.4, -11.5, -11.5, -11.5], "PBE0-D3(BJ)": [-10.5, -10.8, -10.9, -11.0], "r²SCAN-D4": [-9.3, -9.4, -9.7, -9.9], "CCSD(T)": [-14.9, -14.3, -13.8, -13.5], "range": [5.6, 4.9, 4.1, 3.6]}, "ωB97M-V_log10_chance_per_collision": [-3.6, -3.5, -3.3, -3.2], "ωB97M-V_limited_at_300_°C_by": "a saddle", "ωB97M-V_tunnelling_factor_at_the_highest_saddle": [1.4, 1.2, 1.2, 1.1]}, "run_times": ["search over shapes, conformers and spins, with the learned potential OrbMol-v2, 3 runs (2 to 5 atoms): 9 to 15 s each on 4 vCPUs (AMD EPYC, Intel Xeon).", "ωB97X-D3(BJ) relaxations and vibrations, and single points in four functionals, in PySCF (5 atoms): 83 s on 8 vCPUs (Intel Xeon).", "ωB97X-D3(BJ) relaxations and vibrations, and single points in four functionals, in PySCF, 3 runs (1 to 4 atoms): 5 to 217 s each on 4 vCPUs (AMD EPYC).", "search for a reaction's path, with the learned potential OrbMol-v2, 2 runs (6 atoms): 125 to 135 s each on 16 vCPUs (AMD EPYC).", "ωB97X-D3(BJ) saddle search and vibrations, and single points in four functionals, in PySCF (6 atoms): 626 s on 8 vCPUs (AMD EPYC).", "ωB97X-D3(BJ) relaxation of a complex, in PySCF (6 atoms): 286 s on 8 vCPUs (AMD EPYC).", "CCSD(T) in a triple-zeta basis, and MP2 in that and a quadruple-zeta one, in PySCF, 2 runs (4 to 6 atoms): 302 to 525 s each on 8 vCPUs (AMD EPYC).", "CCSD(T) in a triple-zeta basis, and MP2 in that and a quadruple-zeta one, in PySCF, 3 runs (1 to 5 atoms): 5 to 143 s each on 4 vCPUs (AMD EPYC)."]}